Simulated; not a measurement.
{"property": "segregation of a dopant, solute or vacancy to a planar fault", "host": "GaAs", "host_structure": "zinc-blende", "fault": "intrinsic stacking fault on (1 1 1)", "guest": "Sn on a site of Ga, at a charge of +1", "series": ["Guests on sites of Ga at the intrinsic stacking fault on (1 1 1) in zinc-blende GaAs"], "definition": "A segregation energy is that of the cell with the guest at a site, less that with it at the reference, 12.7 Å from the fault's middle. A negative one means that the fault binds the guest. The cell has a uniform background of opposite charge, and no free carriers. The record is for this charge alone, which needn't be the stable one. The fault is polar: in r²SCAN an electron's potential energy steps by +0.002 eV across it, as the height rises towards the cation face. So a positive guest lies 0.002 eV higher anywhere below the fault, until free carriers screen the step. Its energies are shifted to count from the crystal on the other side, with the repeated cell's own field taken out. Every method takes r²SCAN's step, so they agree more than they otherwise would. ", "method": "r²SCAN in VASP 6.6.1, with plane waves and PAW, in a fixed periodic cell of 192 sites, in which the faults lie 26 Å apart and the guest 13.9 Å from its images. The learned potential PET-MAD, which knows no charge, relaxed 20 starts, with the guest or its neighbours pushed off each site. r²SCAN relaxed every atom, from each ideal site, shaken and without symmetry. It took the PAW files As, Ga and Sn_d, and our own optimiser moved the atoms. Any Bader charges are critic2's, on VASP's grid, and any moments are within the PAW spheres. The plane waves had a cutoff of 350 eV, with Gaussian smearing of 0.01 eV, and energies are taken to zero width. The k-mesh was 2×2×1, shifted off Γ. Each final structure was run with and without spin, unless it had closed shells and a gap of over 0.4 eV, and the lower state kept. HSE06 and PBEsol repeated the main sites as single points on r²SCAN's structures, at 350 and 350 eV. The structures were scaled by 1.002 for PBEsol, which brings the pure host to that functional's own volume. HSE06 began from r²SCAN's spin, at the one k-point (¼, ¼, ¼) and with a coarser grid for the orbitals, and its energies add r²SCAN's change from those to its own mesh and grid. There is no spin–orbit coupling, and no vibration or temperature. Neighbours are listed out to 3.00 Å, or to 1.22 times the nearest one's distance if that is more. The clean fault's and the perfect crystal's values are from smaller cells, with their own meshes and cutoffs. VASP's warning BRMIX is harmless where it comes from starting a charged cell with neutral atoms' densities.", "known_errors": "No segregation energy has been checked against a measurement. Wider or longer cells moved ten guests' energies by 0.003 eV (3%) on average, and at most by 0.019. A search with about three times the starts, and harder shakes, changed one of 32 cases drawn at random by over 0.01 eV: an interstitial H, by 0.08. None of those guests had a lone pair. Any checks and tests that are quoted were made in another program, our DFT code, on like cells. On 33 cases in semiconductors, the two programs' segregation energies differed on average by 0.005 eV (2%) in r²SCAN and 0.004 (2%) in HSE06, and at most by 0.04 of 1.5 eV.", "segregation_energy_on_the_site_nearest_the_fault's_middle_eV": {"r2SCAN": -0.037, "HSE06": -0.032, "PBEsol": -0.035}, "agreement": "The methods agree on the sign. They span 0.005, or 14% of their mean size.", "sites": [{"height_ang": 0.41, "segregation_energy_eV": {"r2SCAN": -0.037, "HSE06": -0.032, "PBEsol": -0.035}, "r2SCAN": {"without_the_guest": {"stacking": "hexagonal", "neighbours_ang": "3 As at 2.459, 1 As at 2.467"}, "neighbours_ang": "3 As at 2.602, 1 As at 2.608", "move_off_the_site_ang": 0.0, "bader_charge_e": 0.8, "gap_on_a_mesh_that_misses_the_band_edges_eV": 1.57}}, {"height_ang": -2.88, "segregation_energy_eV": {"r2SCAN": -0.022, "HSE06": -0.017, "PBEsol": -0.021}, "r2SCAN": {"without_the_guest": {"stacking": "hexagonal", "neighbours_ang": "3 As at 2.458, 1 As at 2.467"}, "neighbours_ang": "3 As at 2.601, 1 As at 2.607", "move_off_the_site_ang": 0.0, "bader_charge_e": 0.8, "gap_on_a_mesh_that_misses_the_band_edges_eV": 1.62}}, {"height_ang": 3.7, "segregation_energy_eV": {"r2SCAN": -0.013}, "r2SCAN": {"without_the_guest": {"stacking": "cubic", "neighbours_ang": "4 As at 2.457"}, "neighbours_ang": "4 As at 2.599", "move_off_the_site_ang": 0.0, "bader_charge_e": 0.8, "gap_on_a_mesh_that_misses_the_band_edges_eV": 1.56}}, {"height_ang": 10.25, "segregation_energy_eV": {"r2SCAN": 0.0}, "r2SCAN": {"without_the_guest": {"stacking": "cubic", "neighbours_ang": "4 As at 2.456"}, "neighbours_ang": "4 As at 2.599", "move_off_the_site_ang": 0.0, "bader_charge_e": 0.8, "gap_on_a_mesh_that_misses_the_band_edges_eV": 1.56}}, {"height_ang": -12.71, "role": "the reference", "stands_at_eV": 0.002, "r2SCAN": {"without_the_guest": {"stacking": "cubic", "neighbours_ang": "4 As at 2.456"}, "neighbours_ang": "4 As at 2.599", "move_off_the_site_ang": 0.0, "bader_charge_e": 0.8, "gap_on_a_mesh_that_misses_the_band_edges_eV": 1.57}}], "clean_fault_r2SCAN": {"energy_mJ_per_m2": 51.6, "expansion_along_the_normal_ang": 0.034, "volume_for_each_site_ang3": 22.84}, "perfect_crystal_r2SCAN": {"space_group": "F-43m (216)", "unstrained_cell_to_which_the_indices_refer": {"a_ang": 5.672, "b_ang": 5.672, "c_ang": 5.672, "alpha": 90.0, "beta": 90.0, "gamma": 90.0}, "bulk_modulus_at_fixed_shape_and_sites_GPa": 74, "unstrained_gap_on_its_own_denser_mesh_eV": 0.98}, "structures_r2SCAN": {"about": "The atoms are those nearest the guest, in Å from it, with z along the fault's normal.", "cell_ang": [[12.032, -6.947, 0.0], [0.0, 13.893, 0.0], [0.0, 0.0, 26.231]], "at_a_height_of_0.41_ang": ["Sn 0.000 0.000 0.000", "As -2.121 -1.224 -0.876", "As 0.001 2.450 -0.875", "As 2.123 -1.225 -0.876", "As 0.000 0.000 2.608", "Ga -2.048 3.506 0.017", "Ga 2.048 3.508 0.017", "Ga 4.062 0.019 0.017", "Ga -2.013 -3.528 0.017", "Ga 2.013 -3.528 0.017", "Ga -4.062 0.020 0.017", "Ga -2.050 -1.184 3.319", "Ga 0.001 2.367 3.320", "Ga 2.051 -1.183 3.320", "Ga -2.017 -1.165 -3.359", "Ga 0.002 2.331 -3.359", "Ga 2.020 -1.165 -3.360", "As 0.001 0.000 -4.127"], "at_the_reference": ["Sn 0.000 0.000 0.000", "As 0.000 0.000 2.599", "As -2.121 1.225 -0.870", "As 2.121 1.225 -0.872", "As -0.001 -2.449 -0.872", "Ga -4.060 -0.022 0.016", "Ga -2.048 -3.507 0.016", "Ga 2.049 -3.506 0.016", "Ga -2.011 3.528 0.016", "Ga 2.013 3.528 0.016", "Ga 4.062 -0.021 0.016", "Ga -2.050 -1.184 3.309", "Ga 2.051 -1.184 3.309", "Ga 0.000 2.368 3.309", "Ga -2.013 1.162 -3.341", "Ga 2.015 1.163 -3.342", "Ga 0.001 -2.326 -3.342"]}, "run_times": ["r²SCAN relaxation of the perfect crystal, in VASP (2 atoms): 119 s on 16 vCPUs (AMD EPYC).", "r²SCAN relaxation of a fault, with single points of it and of the perfect crystal, in VASP, 2 runs (16 to 28 atoms): 490 to 1,175 s each on 32 vCPUs (AMD EPYC).", "a search of a guest's sites and forms on the learned potential PET-MAD (192 atoms): 74 s on 16 vCPUs (Intel Xeon).", "r²SCAN runs of the wide cell without a guest, in VASP, 2 runs (192 atoms): 605 to 1,644 s each on 32 vCPUs (AMD EPYC).", "r²SCAN relaxation and single point of a guest at one site, in VASP, 5 runs (192 atoms): 1,060 to 12,765 s each on 32 vCPUs (AMD EPYC, Intel Xeon).", "HSE06 single points on r²SCAN's structures, in VASP, 3 runs (192 atoms): 2,571 to 3,038 s each on 32 vCPUs (AMD EPYC).", "PBEsol search for the perfect crystal's volume, in VASP (2 atoms): 22 s on 16 vCPUs (Intel Xeon).", "PBEsol single points on r²SCAN's structures, in VASP, 3 runs (192 atoms): 241 to 305 s each on 32 vCPUs (AMD EPYC)."]}